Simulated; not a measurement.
{"series": "Competing phases: a (hkl) superlattice of rutile TiO₂ and SnO₂, with 5 and 1 planes of cations in turn, stress-free", "what_changes": "the layers' plane", "about": "These values are gathered from the members' own records, and the series may have further members that aren't given here. A pair of members is compared in the methods that have both. The methods disagree on it if two put it in opposite orders, each by more than any stated margin, and it's otherwise too close to tell if one is within that margin. Signs are counted likewise. A percentage is null where the mean size is within the margin. Agreement between methods doesn't show that they're right.", "quantities": [{"quantity": "its energy over the compounds into which it could split, in meV per formula unit", "methods_and_checks": ["DFT in VASP at 0 K, in small ordered cells, from structures that the learned potential PET-MAD proposed. Each functional has its own relaxations, but for HSE06, which is on the r²SCAN+rVV10 structures. For such cells it has no check against measurements."], "members": [{"member": "(001)", "r²SCAN+rVV10": 47.0, "PBEsol": 48.9, "LDA": 53.0, "HSE06": 46.9}, {"member": "(100)", "r²SCAN+rVV10": 36.5, "PBEsol": 38.2, "LDA": 40.4, "HSE06": 37.4}], "agreement": {"margin": 1.5, "all methods": {"on_each_member's_sign": {"agree": 2, "disagree": 0}, "on_each_pair's_order": {"agree": 1, "disagree": 0}}, "PBEsol against r²SCAN+rVV10": {"on_each_member's_sign": {"agree": 2, "disagree": 0}, "on_each_pair's_order": {"agree": 1, "disagree": 0}, "mean_difference": 1.8, "mean_absolute_difference_as_percent_of_the_mean_size": 4.3, "mean_absolute_difference_in_changes_between_members_as_percent_of_their_mean_size": 1.9}, "LDA against r²SCAN+rVV10": {"on_each_member's_sign": {"agree": 2, "disagree": 0}, "on_each_pair's_order": {"agree": 1, "disagree": 0}, "mean_difference": 4.95, "mean_absolute_difference_as_percent_of_the_mean_size": 11.9, "mean_absolute_difference_in_changes_between_members_as_percent_of_their_mean_size": 20.0}, "HSE06 against r²SCAN+rVV10": {"on_each_member's_sign": {"agree": 2, "disagree": 0}, "on_each_pair's_order": {"agree": 1, "disagree": 0}, "mean_difference": 0.4, "mean_absolute_difference_as_percent_of_the_mean_size": 1.2, "mean_absolute_difference_in_changes_between_members_as_percent_of_their_mean_size": 9.5}}}]}